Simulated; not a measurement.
{"title": "Ordered monolayers of R–NH₂ (R = octyl) on bare Cu₂O(111)", "method": "Plane-wave PAW DFT in VASP 6.6.1, at 0 K with no vibrations. rev-vdW-DF2 relaxed the structures, and r²SCAN+rVV10, optB88-vdW and BEEF-vdW are single points on those. The three vdW-DFs use VASP's recommended PAW datasets at 500 eV, and r²SCAN+rVV10 harder ones at 600 eV. The single points have real-space projectors, a dipole correction and on a metal a finer mesh of k-points than the relaxations. Smearing is Gaussian, of 0.15 eV on a metal and otherwise 0.03, and energies are extrapolated to none. At each density, rigid molecules with extended chains were packed from random starts, the learned potential PET-MAD-S with D3 relaxed and varied the best of those, and DFT relaxed the lowest few. The free molecule is the lowest of up to four conformers, with its chain extended. A second search on the potential began from the lowest arrangements of the heads and their protons that it had found with ethyl tails.", "known_errors": "This kind of calculation missed our marks against measured monolayers, each of which was compared at its measured density, or else at the one with the lowest energy per molecule. For 33 layers the change of work function was off by 0.5 to 0.6 eV (69 to 87%, by the functional), mostly too negative, which is about as poor as guessing one value. Only 8 of those were measured from a clean face, and there rev-vdW-DF2 was off by 0.4 eV (56%). The tilts of 22 were off by 23° (109%), mostly too large. The thicknesses of 13 were off by 18%, and the densities of 18 by 19%, both mostly too small. The energies are unchecked. A second, harder search of 55 random layers found a packing over 0.1 eV lower for 3 of them, by up to 0.3 eV (16%). It moved their changes of work function, which depend strongly on the packing, by about 0.14 eV (12%) on average, and by up to 1.6 eV. Finer k-points moved 16 layers' energies by at most 0.02 eV (0.3% on average). The layer is a perfect crystal with at most three molecules in its cell, on a flat face. So small a cell can space the heads unevenly, which overstates a layer's crowding. A real layer has disordered chains, domains and pinholes, and may rebuild the face, as thiolates do on Cu, Ag and Au by binding adatoms. The search started from the stated form of the head, with acidic protons free to move, so another form may be lower. No barrier to forming the layer, or to its falling apart, was calculated. The energies leave out the entropy that a gas loses on binding, and any solvent, so they don't by themselves say which density forms. ", "face": {"name": "bare Cu₂O(111)", "made": "The slab was cut from the bulk crystal, with 4 trilayers, of which the lowest 2 are held. Its back is bare and relaxed. It keeps the lattice constants of r²SCAN+rVV10, and was relaxed again in each layer's own cell.", "reference": "In some cells the clean face takes another form, which in rev-vdW-DF2 lowers its energy by 0.13 eV per nm², and changes its work function by -0.13 eV. The energies and changes of work function all count from that form, whose gain per area and vacuum level are from runs in one such cell.", "caveat": "This is the stoichiometric face, whose singly bonded Cu have sunk sideways, 1.6 Å from their sites, and move easily. A face without them may be more stable, and wasn't tried."}, "molecule": {"formula": "C₈H₁₉N", "smiles": "NCCCCCCCC", "R": "octyl"}, "equation": "R–NH₂ → RNH₂*", "notation": "* marks what is on the face, and a negative energy is downhill from the clean face and the gas. A tilt is from the face's normal, and the thickness runs from the clean face's highest atom to each molecule's highest, both other than H, and is averaged over the cell's molecules. The change of work function is that of the vacuum level over the face, against that under the slab. It leaves out band bending.", "layers": [{"molecules_per_nm²": 4.84, "area_per_molecule_Å²": 20.7, "molecules_in_the_cell": 3, "k_points": "2×3", "energy_of_the_equation_per_molecule_eV": {"rev-vdW-DF2": -1.86, "r²SCAN+rVV10": -1.96, "optB88-vdW": -2.18, "BEEF-vdW": -1.46}, "energy_per_area_in_rev-vdW-DF2_eV_per_nm²": -9.0, "change_of_work_function_eV": {"rev-vdW-DF2": -2.47, "r²SCAN+rVV10": -2.5, "optB88-vdW": -2.48, "BEEF-vdW": -2.42}, "tilt_of_each_tail_degrees": [36, 29, 28], "thickness_Å": 10.0, "gauche_bonds_within_the_cell's_tails": 0, "each_molecule's_bonds_to_the_face_Å": ["N–Cu 1.93", "none", "N–Cu 1.92"], "packings_relaxed_with_the_potential": 239, "DFT's_other_packings_above_it_eV_per_molecule": [0.03, 0.06], "notes_on_the_results": {"doubts": ["Not every molecule has a bond to the face, going by distances.", "One of the face's Cu has moved by 1.2 Å under the layer, and the values include that change of the face."]}}, {"molecules_per_nm²": 3.23, "area_per_molecule_Å²": 31.0, "molecules_in_the_cell": 1, "k_points": "3×3", "energy_of_the_equation_per_molecule_eV": {"rev-vdW-DF2": -2.19, "r²SCAN+rVV10": -2.3, "optB88-vdW": -2.5, "BEEF-vdW": -1.85}, "energy_per_area_in_rev-vdW-DF2_eV_per_nm²": -7.1, "change_of_work_function_eV": {"rev-vdW-DF2": -2.35, "r²SCAN+rVV10": -2.38, "optB88-vdW": -2.36, "BEEF-vdW": -2.3}, "tilt_of_each_tail_degrees": [54], "thickness_Å": 7.1, "gauche_bonds_within_the_cell's_tails": 0, "each_molecule's_bonds_to_the_face_Å": ["N–Cu 1.93"], "packings_relaxed_with_the_potential": 220, "DFT's_other_packings_above_it_eV_per_molecule": [0.05, 0.08], "notes_on_the_results": {"doubts": ["One of the face's Cu has moved by 1.5 Å under the layer, and the values include that change of the face."]}}], "between_the_densities": {"molecules_per_nm²_with_the_lowest_energy_per_molecule": {"rev-vdW-DF2": 3.23, "r²SCAN+rVV10": 3.23, "optB88-vdW": 3.23, "BEEF-vdW": 3.23}, "one_density_is_within_0.05_eV_of_the_lowest_in_every_method": true, "energy_of_each_added_molecule_eV": {"from 3.23 to 4.84 per nm²": {"rev-vdW-DF2": -1.2, "r²SCAN+rVV10": -1.3, "optB88-vdW": -1.5, "BEEF-vdW": -0.7}}, "note": "An added molecule's energy is a small difference between two layers, which magnifies their errors several times."}, "structure_of_one_layer": {"molecules_per_nm²": 3.23, "cell_Å": [[2.991, -5.181, 0.0], [2.991, 5.181, 0.0], [0.0, 0.0, 42.0]], "atoms_Å": ["O 3.50 1.74 1.00 held", "Cu 0.98 -0.50 2.22 held", "Cu 2.12 2.66 1.72 held", "Cu 1.95 -2.58 1.63 held", "Cu 3.38 0.08 1.69 held", "O 3.50 -1.71 2.11 held", "O 2.84 -4.79 3.47 held", "Cu 3.04 -1.50 3.91 held", "Cu 4.33 1.22 4.16 held", "Cu 1.33 1.23 4.21 held", "Cu 2.77 3.87 4.25 held", "O 2.84 2.11 4.84 held", "O 2.76 -1.34 5.77", "Cu 2.77 2.11 6.68", "Cu 1.28 -0.48 6.51", "Cu 4.24 -0.48 6.52", "Cu 2.76 -3.05 6.52", "O 5.75 0.39 7.20", "O 2.68 2.12 8.53", "Cu 2.66 5.57 9.06", "Cu 4.08 -2.18 8.96", "Cu 4.23 3.04 9.01", "Cu 2.62 0.30 8.95", "O 2.68 -1.33 9.82", "N 5.22 0.38 10.94", "C 6.24 -0.02 11.95", "C 7.23 1.10 12.22", "C 8.22 0.71 13.32", "C 9.17 1.83 13.74", "C 10.06 1.43 14.92", "C 11.07 2.50 15.34", "C 11.98 2.06 16.49", "C 13.00 3.12 16.88", "H 4.41 -0.26 10.98", "H 4.87 1.32 11.16", "H 6.77 -0.90 11.56", "H 5.74 -0.30 12.90", "H 7.77 1.35 11.28", "H 6.69 2.02 12.52", "H 8.80 -0.17 12.98", "H 7.65 0.37 14.21", "H 9.80 2.13 12.88", "H 8.58 2.72 14.01", "H 9.42 1.17 15.79", "H 10.61 0.50 14.67", "H 10.53 3.42 15.62", "H 11.70 2.78 14.46", "H 12.49 1.13 16.20", "H 11.35 1.80 17.36", "H 12.51 4.05 17.21", "H 13.65 3.38 16.03", "H 13.65 2.77 17.71"]}, "run_times": ["rev-vdW-DF2 relaxation of a molecule in VASP, with the learned potential PET-MAD-S choosing the steps, 2 runs (28 atoms): 209 to 240 s each on 32 vCPUs (AMD EPYC, Intel Xeon).", "single points of a molecule in VASP, in rev-vdW-DF2, optB88-vdW, BEEF-vdW (28 atoms): 288 s on 32 vCPUs (AMD EPYC).", "single points of a molecule in VASP, in r²SCAN+rVV10 (28 atoms): 267 s on 32 vCPUs (AMD EPYC).", "search over packings with the learned potential PET-MAD-S and D3, 6 runs (78 to 132 atoms): 370 to 1,011 s each on 32 vCPUs (AMD EPYC, Intel Xeon).", "rev-vdW-DF2 relaxation in VASP, with the learned potential PET-MAD-S choosing the steps, 6 runs (52 to 132 atoms): 409 to 1,262 s each on 32 vCPUs (AMD EPYC).", "rev-vdW-DF2 relaxation in VASP, with the learned potential PET-MAD-S choosing the steps, 4 runs (24 to 48 atoms): 1,128 to 6,112 s each on 16 vCPUs (AMD EPYC).", "single points in VASP, in rev-vdW-DF2, optB88-vdW, BEEF-vdW, 2 runs (52 to 132 atoms): 675 to 1,159 s each on 32 vCPUs (AMD EPYC).", "single points in VASP, in r²SCAN+rVV10, 4 runs (24 to 132 atoms): 332 to 1,425 s each on 32 vCPUs (AMD EPYC).", "single points in VASP, in rev-vdW-DF2, with spin, 2 runs (52 to 132 atoms): 258 to 1,193 s each on 32 vCPUs (AMD EPYC).", "single points in VASP, in rev-vdW-DF2, optB88-vdW, BEEF-vdW, 2 runs (24 to 48 atoms): 1,032 to 1,652 s each on 16 vCPUs (AMD EPYC).", "search over packings with the learned potential PET-MAD-S and D3, 6 runs (34 to 52 atoms): 122 to 490 s each on 16 vCPUs (AMD EPYC, Intel Xeon)."]}